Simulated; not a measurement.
{"series": "Core-level shifts of the host's atoms around an interstitial guest in fluorite CaF₂", "what_changes": "the guest and the charge, and with them at times the shape or the kind of site", "about": "These values are gathered from the members' own records, and the series may have further members that aren't given here. A pair of members is compared in the methods that have both. The methods disagree on it if two put it in opposite orders, each by more than any stated margin, and it's otherwise too close to tell if one is within that margin. Signs are counted likewise. A percentage is null where the mean size is within the margin. Agreement between methods doesn't show that they're right.", "quantities": [{"quantity": "the F 1s shift of any F that is bonded to H, or else of the defect's own F, or else of the one whose bonds it changes most, or if our count of bonds finds none, of the one within 5.5 Å that has the largest initial-state shift, against its own site in the perfect crystal (or, if it's on none, the mean of the sites), in eV", "methods_and_checks": ["Each is a ΔSCF shift in VASP, with a whole core hole, on r²SCAN's structure in a cell of 120 sites, and is positive for a higher binding energy. A small v is a vacancy. This method missed its lab check: r²SCAN's shifts of hosts' atoms were a mean 56% off those measured for the same bonds at surfaces, at interfaces and in films, mostly too large at charged defects and too small at neutral ones, and its shifts of guests were 89% off. That of Si–H in silicon had the wrong sign, and no metal's line was checked."], "members": [{"member": "H_i(+1)", "note": "The F is on or near a site of its own, 1.1 Å from the nearest part of the defect, and has 1 H at 1.13 Å, 1 F at 2.26 Å and 4 Ca at 2.51 to 2.55 Å.", "r²SCAN": 2.81, "HSE06": 2.83, "PBEsol": 2.68}, {"member": "H_i(-1)", "note": "The F is on or near a site of its own, 2.5 Å from the nearest part of the defect, and has 4 Ca at 2.25 to 2.34 Å. It was chosen for its initial-state shift.", "r²SCAN": -0.63, "HSE06": -0.64, "PBEsol": -0.59}], "agreement": {"margin": 0.1, "all methods": {"on_each_member's_sign": {"agree": 2, "disagree": 0}, "on_each_pair's_order": {"agree": 1, "disagree": 0}}, "HSE06 against r²SCAN": {"on_each_member's_sign": {"agree": 2, "disagree": 0}, "on_each_pair's_order": {"agree": 1, "disagree": 0}, "mean_difference": 0.005, "mean_absolute_difference_as_percent_of_the_mean_size": 0.9, "mean_absolute_difference_in_changes_between_members_as_percent_of_their_mean_size": 0.9}, "PBEsol against r²SCAN": {"on_each_member's_sign": {"agree": 2, "disagree": 0}, "on_each_pair's_order": {"agree": 1, "disagree": 0}, "mean_difference": -0.045, "mean_absolute_difference_as_percent_of_the_mean_size": 4.9, "mean_absolute_difference_in_changes_between_members_as_percent_of_their_mean_size": 4.9}}}]}